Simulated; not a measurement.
{"series": "The 180° wall on (21-30), an IDB* with a kink every 2½ cells, whose step moves those kinks, in AlN, a bulk crystal strained across its polar axis, by +4% in both directions, with c relaxed, as in a film, with a defect at (0.333, 0.667, 0) of the non-polar parent's cell, in a supercell of 216 sites", "what_changes": "the defect", "about": "These values are gathered from the members' own records, and the series may have further members that aren't given here. A pair of members is compared in the methods that have both. The methods disagree on it if two put it in opposite orders, each by more than any stated margin, and it's otherwise too close to tell if one is within that margin. Signs are counted likewise. A percentage is null where the mean size is within the margin. Agreement between methods doesn't show that they're right.", "quantities": [{"quantity": "the defect's binding energy to the wall, in eV", "methods_and_checks": ["Plane-wave PAW DFT at 0 K in the DFT code. The structures are r²SCAN+rVV10's, and the other methods are single points on those, scaled to their own lattices. No measured binding energy was found. In cells of 1.5 to 2.25 times the area, those of 54 cases in wurtzites changed on average by 7% of their mean size (one more took another form), three in PbTiO₃ by 27% and nine in HfO₂ by 23%."], "members": [{"member": "B in place of Al, neutral", "r²SCAN+rVV10": 0.208, "r²SCAN": 0.257, "PBEsol": 0.093, "LDA": 0.083, "HSE06": 0.214}, {"member": "Hf in place of Al, with a charge of +1", "r²SCAN+rVV10": 0.133, "r²SCAN": 0.126, "PBEsol": 0.14, "LDA": 0.147, "HSE06": 0.142}, {"member": "Mg in place of Al, with a charge of −1", "r²SCAN+rVV10": 0.124, "r²SCAN": 0.119, "PBEsol": 0.125, "LDA": 0.13, "HSE06": 0.123}, {"member": "Sc in place of Al, neutral", "r²SCAN+rVV10": 0.156, "r²SCAN": 0.15, "PBEsol": 0.154, "LDA": 0.162, "HSE06": 0.155}, {"member": "Si in place of Al, with a charge of +1", "r²SCAN+rVV10": 0.07, "r²SCAN": 0.071, "PBEsol": 0.067, "LDA": 0.067, "HSE06": 0.071}, {"member": "Y in place of Al, neutral", "r²SCAN+rVV10": 0.187, "r²SCAN": 0.179, "PBEsol": 0.19, "LDA": 0.198, "HSE06": 0.189}], "agreement": {"margin": 0.02, "all methods": {"on_each_member's_sign": {"agree": 6, "disagree": 0}, "on_each_pair's_order": {"agree": 8, "disagree": 4, "too_close_to_tell": 3}}, "r²SCAN against r²SCAN+rVV10": {"on_each_member's_sign": {"agree": 6, "disagree": 0}, "on_each_pair's_order": {"agree": 14, "disagree": 0, "too_close_to_tell": 1}, "mean_difference": 0.004, "mean_absolute_difference_as_percent_of_the_mean_size": 8.7, "mean_absolute_difference_in_changes_between_members_as_percent_of_their_mean_size": 34.4}, "PBEsol against r²SCAN+rVV10": {"on_each_member's_sign": {"agree": 6, "disagree": 0}, "on_each_pair's_order": {"agree": 9, "disagree": 4, "too_close_to_tell": 2}, "mean_difference": -0.0182, "mean_absolute_difference_as_percent_of_the_mean_size": 14.9, "mean_absolute_difference_in_changes_between_members_as_percent_of_their_mean_size": 70.0}, "LDA against r²SCAN+rVV10": {"on_each_member's_sign": {"agree": 6, "disagree": 0}, "on_each_pair's_order": {"agree": 8, "disagree": 4, "too_close_to_tell": 3}, "mean_difference": -0.0152, "mean_absolute_difference_as_percent_of_the_mean_size": 18.8, "mean_absolute_difference_in_changes_between_members_as_percent_of_their_mean_size": 81.7}, "HSE06 against r²SCAN+rVV10": {"on_each_member's_sign": {"agree": 6, "disagree": 0}, "on_each_pair's_order": {"agree": 13, "disagree": 0, "too_close_to_tell": 2}, "mean_difference": 0.00267, "mean_absolute_difference_as_percent_of_the_mean_size": 2.3, "mean_absolute_difference_in_changes_between_members_as_percent_of_their_mean_size": 8.0}}}, {"quantity": "the barrier of the step through the defect, as the mean of its two directions, less the clean wall's, in eV", "methods_and_checks": ["Plane-wave PAW DFT at 0 K in the DFT code. The structures are r²SCAN+rVV10's, and the other methods are single points on those, scaled to their own lattices. These barriers are for a periodic cell, and none has been checked against a measurement. In AlN eight defects' effects on one changed by 100% of their mean size, on average, in a cell of twice the area."], "members": [{"member": "B in place of Al, neutral", "r²SCAN+rVV10": 0.006, "r²SCAN": 0.036, "PBEsol": -0.01, "LDA": -0.04, "HSE06": 0.042}, {"member": "Hf in place of Al, with a charge of +1", "r²SCAN+rVV10": -0.22, "r²SCAN": -0.219, "PBEsol": -0.2, "LDA": -0.208, "HSE06": -0.221}, {"member": "Mg in place of Al, with a charge of −1", "r²SCAN+rVV10": -0.125, "r²SCAN": -0.121, "PBEsol": -0.108, "LDA": -0.117, "HSE06": -0.115}, {"member": "Sc in place of Al, neutral", "r²SCAN+rVV10": -0.155, "r²SCAN": -0.152, "PBEsol": -0.143, "LDA": -0.151, "HSE06": -0.149}, {"member": "Si in place of Al, with a charge of +1", "r²SCAN+rVV10": 0.567, "r²SCAN": 0.573, "PBEsol": 0.512, "LDA": 0.515, "HSE06": 0.584}, {"member": "Y in place of Al, neutral", "r²SCAN+rVV10": -0.171, "r²SCAN": -0.166, "PBEsol": -0.16, "LDA": -0.166, "HSE06": -0.162}], "agreement": {"margin": 0.02, "all methods": {"on_each_member's_sign": {"agree": 5, "disagree": 1}, "on_each_pair's_order": {"agree": 14, "disagree": 0, "too_close_to_tell": 1}}, "r²SCAN against r²SCAN+rVV10": {"on_each_member's_sign": {"agree": 5, "disagree": 0, "too_close_to_tell": 1}, "on_each_pair's_order": {"agree": 14, "disagree": 0, "too_close_to_tell": 1}, "mean_difference": 0.00817, "mean_absolute_difference_as_percent_of_the_mean_size": 3.9, "mean_absolute_difference_in_changes_between_members_as_percent_of_their_mean_size": 3.4}, "PBEsol against r²SCAN+rVV10": {"on_each_member's_sign": {"agree": 5, "disagree": 0, "too_close_to_tell": 1}, "on_each_pair's_order": {"agree": 14, "disagree": 0, "too_close_to_tell": 1}, "mean_difference": -0.00183, "mean_absolute_difference_as_percent_of_the_mean_size": 10.5, "mean_absolute_difference_in_changes_between_members_as_percent_of_their_mean_size": 10.6}, "LDA against r²SCAN+rVV10": {"on_each_member's_sign": {"agree": 5, "disagree": 0, "too_close_to_tell": 1}, "on_each_pair's_order": {"agree": 14, "disagree": 0, "too_close_to_tell": 1}, "mean_difference": -0.0115, "mean_absolute_difference_as_percent_of_the_mean_size": 10.2, "mean_absolute_difference_in_changes_between_members_as_percent_of_their_mean_size": 10.7}, "HSE06 against r²SCAN+rVV10": {"on_each_member's_sign": {"agree": 5, "disagree": 0, "too_close_to_tell": 1}, "on_each_pair's_order": {"agree": 14, "disagree": 0, "too_close_to_tell": 1}, "mean_difference": 0.0128, "mean_absolute_difference_as_percent_of_the_mean_size": 6.4, "mean_absolute_difference_in_changes_between_members_as_percent_of_their_mean_size": 4.9}}}, {"quantity": "the highest climb to pass the defect, in the harder direction, less the clean wall's barrier, in eV", "methods_and_checks": ["Plane-wave PAW DFT at 0 K in the DFT code. The structures are r²SCAN+rVV10's, and the other methods are single points on those, scaled to their own lattices. These barriers are for a periodic cell, and none has been checked against a measurement. In AlN eight defects' effects on one changed by 100% of their mean size, on average, in a cell of twice the area."], "members": [{"member": "B in place of Al, neutral", "r²SCAN+rVV10": 0.208, "r²SCAN": 0.257, "PBEsol": 0.094, "LDA": 0.092, "HSE06": 0.214}, {"member": "Hf in place of Al, with a charge of +1", "r²SCAN+rVV10": 0.149, "r²SCAN": 0.141, "PBEsol": 0.153, "LDA": 0.161, "HSE06": 0.156}, {"member": "Mg in place of Al, with a charge of −1", "r²SCAN+rVV10": 0.18, "r²SCAN": 0.175, "PBEsol": 0.177, "LDA": 0.181, "HSE06": 0.179}, {"member": "Sc in place of Al, neutral", "r²SCAN+rVV10": 0.202, "r²SCAN": 0.197, "PBEsol": 0.186, "LDA": 0.197, "HSE06": 0.197}, {"member": "Si in place of Al, with a charge of +1", "r²SCAN+rVV10": 0.67, "r²SCAN": 0.673, "PBEsol": 0.615, "LDA": 0.622, "HSE06": 0.687}, {"member": "Y in place of Al, neutral", "r²SCAN+rVV10": 0.234, "r²SCAN": 0.226, "PBEsol": 0.227, "LDA": 0.237, "HSE06": 0.232}], "agreement": {"margin": 0.02, "all methods": {"on_each_member's_sign": {"agree": 6, "disagree": 0}, "on_each_pair's_order": {"agree": 9, "disagree": 4, "too_close_to_tell": 2}}, "r²SCAN against r²SCAN+rVV10": {"on_each_member's_sign": {"agree": 6, "disagree": 0}, "on_each_pair's_order": {"agree": 13, "disagree": 1, "too_close_to_tell": 1}, "mean_difference": 0.00433, "mean_absolute_difference_as_percent_of_the_mean_size": 4.7, "mean_absolute_difference_in_changes_between_members_as_percent_of_their_mean_size": 11.5}, "PBEsol against r²SCAN+rVV10": {"on_each_member's_sign": {"agree": 6, "disagree": 0}, "on_each_pair's_order": {"agree": 11, "disagree": 2, "too_close_to_tell": 2}, "mean_difference": -0.0318, "mean_absolute_difference_as_percent_of_the_mean_size": 12.1, "mean_absolute_difference_in_changes_between_members_as_percent_of_their_mean_size": 27.2}, "LDA against r²SCAN+rVV10": {"on_each_member's_sign": {"agree": 6, "disagree": 0}, "on_each_pair's_order": {"agree": 10, "disagree": 2, "too_close_to_tell": 3}, "mean_difference": -0.0255, "mean_absolute_difference_as_percent_of_the_mean_size": 11.3, "mean_absolute_difference_in_changes_between_members_as_percent_of_their_mean_size": 28.8}, "HSE06 against r²SCAN+rVV10": {"on_each_member's_sign": {"agree": 6, "disagree": 0}, "on_each_pair's_order": {"agree": 12, "disagree": 0, "too_close_to_tell": 3}, "mean_difference": 0.00367, "mean_absolute_difference_as_percent_of_the_mean_size": 2.3, "mean_absolute_difference_in_changes_between_members_as_percent_of_their_mean_size": 5.2}}}]}